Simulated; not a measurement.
{"what": "One Cl atom of 25 eV hits bare Cu(111), along the normal, as an ion from a plasma would", "aimed_at": "point 1 of an evenly scattered sequence", "series": "Other records change one of the energy, the projectile, the angle, the aim and the surface.", "method": "Born–Oppenheimer dynamics on r²SCAN forces from plane-wave PAW DFT in VASP, at a cutoff of 400 eV, with the PAW files Cu and Cl_h, the Γ point, Gaussian smearing of 0.2 eV and no dipole correction. Our script moved the atoms by velocity Verlet, with a varying time step. The slab was relaxed in r²SCAN, to forces of 0.03 eV/Å, and starts at rest, with no thermal or zero-point motion. The Cl arrives as a neutral atom with 25 eV far from the surface, and stands for an ion that has been neutralised on its way in. It starts 1.0 Å beyond a bond's length, without spin, which the metal would soon quench, and at the speed that gives the total energy of the spin-polarised atom far away. The atoms at the slab's back are on weak springs, with friction and a mass of at least 16 daltons, so that they take up the shock as a deep solid would. Atoms over 5.2 Å to the side of the first contact have a weaker friction, which takes up what would have spread sideways, unless the projectile has touched them or they're off their sites. Spin-polarised states are tried as atoms come loose, but only for H and for those with two or more unpaired electrons when free, and not always for fast ones, which can be taken out from 1 Å beyond a bond's length. If a trial's state is lower, and the atom or group that gains the moment is loose, that gets the difference back as motion, having been pulled back by too high a state. Otherwise the difference is lost. Whatever comes clear of the slab is taken out of the cell, and its energy is corrected for the rest of its way by calculating it and the slab apart. The run ends 60 fs after the last atom had 1 eV or was on its way out, or at a limit of time or steps. It goes on for up to 510 fs after the hardest collision while a halogen, or a projectile heavier than He, is driven in and most of the energy is potential, since it may then rebound. This one first stopped at 195 fs, and was continued in case a displaced atom had been slow only at its turning point. If a bond has changed, an atom other than H is over 2 Å from its place, or the slab has gained or lost an atom, it's then relaxed with its back held, which is a sudden quench. In the energy's account and the table of steps, what can't get away counts as it was when taken out.", "surface": "The slab was cut from the bulk crystal, with 5 atomic layers. The lowest 2 are held at the bulk's places. For this impact it was repeated sideways, to 2.58 times the area. The cell is Cu₁₅₅, over 170 Å², and 8.2 Å thick. Here only 31 atoms count as its back, and the rest are free.", "known_errors": "This is one trajectory, and no yield or mean. The first collision changes smoothly with the aim and the energy, but what leaves and what damage stays can change wholly with a shift of a few tenths of an Å, as a real surface's vibrations would bring. The surface is undamaged, where one under a plasma is soon disordered. The electrons stay in their ground state, so an ion's neutralisation energy and any heating of the electrons are left out. Along the part of its path that lies no more than 1 Å outside the slab, Lindhard and Scharff's formula puts the projectile's loss to them at 0.7 eV (3% of its energy), which is only a rough guide for so slow an atom. The usual cells' sizes and frictions were tested with the learned potential NEP89 and a ZBL repulsion, on 780 impacts of Ar at 25 to 75 eV on 13 surfaces, against cells of about 800 to 1,500 atoms, which for the amorphous ones were wider but no deeper. The projectile's fate was the same in 97%, and the energy that it kept differed by a mean 0.4% of the impact's. Where either cell lost an atom off its top, both lost as many in about 70%. The counts of broken bonds differed by 28% of their mean. This sort of impact hasn't been checked against measurements.", "doubts": ["Some of these results are doubtful; see the notes after them."], "depths": "Depths count down from the host's top, which is the highest atom of its own elements in the slab at rest, outside any loose molecule, and are negative above that. Bonds are judged by distance.", "first_atoms_near_the_line_of_flight_in_r²SCAN": [{"atom": "Cu", "depth_Å": 0.0, "off_the_line_by_Å": 0.71, "bonded_to": "9 Cu", "its_shortest_bond_Å": 2.51, "Bader_charge_e": -0.03}, {"atom": "Cu", "depth_Å": 0.0, "off_the_line_by_Å": 1.9, "bonded_to": "9 Cu", "its_shortest_bond_Å": 2.51, "Bader_charge_e": -0.03}, {"atom": "Cu", "depth_Å": 0.0, "off_the_line_by_Å": 1.96, "bonded_to": "9 Cu", "its_shortest_bond_Å": 2.51, "Bader_charge_e": -0.03}, {"atom": "Cu", "depth_Å": 2.08, "off_the_line_by_Å": 0.74, "bonded_to": "12 Cu", "its_shortest_bond_Å": 2.51, "Bader_charge_e": 0.03}], "outcome_in_r²SCAN": "The Cl is reflected, but skims along the surface with 2.96 eV, and its motion along the normal is 0.22 eV short of getting away. It was taken out before it met the surface again, so its fate is open. Nothing else leaves within 530 fs. No bond is left broken or new.", "the_trajectory_in_r²SCAN": {"fs": 530, "steps": 167, "the_projectile's_greatest_depth_Å": -0.82, "its_closest_approaches_Å": {"Cu": 1.38}, "what_came_clear": [{"what": "Cl", "through": "the top", "clear_after_fs": 137, "lacks_along_the_normal_to_get_away_eV": 0.22, "kinetic_energy_sideways_eV": 2.96, "cost_of_the_rest_of_its_way_when_taken_out_eV": 0.89}], "greatest_kinetic_energy_of_one_of_the_slab's_atoms_eV": {"Cu": {"in_the_trajectory": 14.74, "from_a_head-on_collision_of_two_free_atoms": 22.99}}, "where_the_energy_is_at_the_end_eV": {"the_motion_of_all_that_left": 3.64, "the_motion_of_all_that_stayed": 4.41, "potential_energy": 4.6, "taken_up_by_friction": 12.33, "lost_by_the_total's_error": 0.02}, "some_steps": {"columns": ["fs", "the projectile's depth, Å", "its kinetic energy, eV", "its nearest atom, Å", "the slab's kinetic energy, eV", "the potential energy, eV"], "rows": [[0.7, -3.21, 26.75, "Cu 3.29", 0.0, -1.76], [5.9, -2.58, 27.69, "Cu 2.68", 0.0, -2.72], [11.0, -1.95, 28.1, "Cu 2.07", 0.01, -3.17], [16.3, -1.32, 20.76, "Cu 1.52", 0.29, 3.83], [19.1, -1.07, 11.06, "Cu 1.38", 3.09, 10.86], [25.6, -0.84, 8.36, "Cu 1.81", 14.68, 1.72], [37.0, -0.93, 4.62, "Cu 1.78", 14.02, 6.19], [48.5, -1.4, 6.14, "Cu 2.22", 14.96, 3.7], [70.6, -2.36, 5.52, "Cu 2.79", 10.13, 9.14], [94.6, -3.2, 4.6, "Cu 3.19", 8.03, 11.92], [107.4, -3.55, 4.2, "Cu 3.47", 6.95, 12.92], [134.7, -4.16, 3.67, "Cu 4.18", 5.59, 13.58], [176.8, null, null, null, 8.21, 8.69], [511.8, null, null, null, 4.45, 4.8]]}}, "the_hardest_collision": {"about": "The step with the greatest force on the projectile, before anything had left. Its potential energy counts from the slab at rest and the projectile far away, and is a single point in each method on r²SCAN's structures. ", "fs": 19.1, "depth_Å": -1.07, "nearest_atom": "Cu", "distance_Å": 1.38, "r²SCAN_force_eV_per_Å": 65.3, "the_projectile's_kinetic_energy_eV": 11.06, "potential_energy_eV": {"r²SCAN": 10.86, "r²SCAN+rVV10": 10.65, "PBEsol": 10.21, "RPBE": 11.95}, "the_methods'_spread": "1.74 eV, which is 7% of the impact's energy"}, "starting_structure": {"about": "36 atoms at and beneath the first contact, relaxed in r²SCAN. All places are in Cartesian Å, with x and y from the aim, and z from the host's top. The line of flight crosses x = y = 0 at z = 2.00.", "cell": [[13.081, 5.035, 0.0], [-10.901, 8.811, 0.0], [0.0, 0.0, 22.2]], "atoms": ["Cu -0.71 -0.04 0.00", "Cu 1.46 1.22 0.00", "Cu 1.47 -1.31 0.00", "Cu -0.72 2.47 0.00", "Cu -0.72 -2.56 0.00", "Cu -2.90 1.22 0.00", "Cu -2.89 -1.30 0.00", "Cu 3.65 -0.04 0.00", "Cu 1.47 3.74 0.00", "Cu 1.47 -3.82 0.00", "Cu 3.65 2.48 0.00", "Cu 3.65 -2.56 0.00", "Cu -2.90 3.74 0.00", "Cu -2.89 -3.82 0.00", "Cu -0.71 4.99 0.00", "Cu -5.08 -0.04 0.00", "Cu -0.71 -5.07 0.00", "Cu 0.74 -0.04 -2.08", "Cu -1.44 1.22 -2.08", "Cu -1.44 -1.30 -2.08", "Cu 0.74 2.48 -2.08", "Cu 0.74 -2.56 -2.08", "Cu 2.92 1.22 -2.08", "Cu 2.92 -1.30 -2.08", "Cu -3.61 -0.04 -2.08", "Cu -1.44 3.74 -2.08", "Cu -1.44 -3.82 -2.08", "Cu -3.62 2.47 -2.08", "Cu -3.63 -2.56 -2.08", "Cu 2.92 3.74 -2.08", "Cu 2.92 -3.82 -2.08", "Cu 0.01 1.22 -4.16", "Cu 0.01 -1.30 -4.15", "Cu -2.17 -0.04 -4.16", "Cu 2.20 -0.04 -4.16", "Cu -2.16 2.48 -4.16"]}, "notes_on_the_results": {"doubts": ["The Cl that was too slow to get away along the normal was taken out all the same, so the slab afterwards lacks it."]}, "run_times": ["r²SCAN relaxation in VASP (155 atoms): 2,697 s on 32 vCPUs (Intel Xeon).", "single points of a free atom or molecule in VASP, in several spin states (r²SCAN) (1 atoms): 28 s on 16 vCPUs (AMD EPYC).", "a leg of a r²SCAN trajectory in VASP, 3 runs (156 atoms): 4,117 to 12,081 s each on 32 vCPUs (AMD EPYC).", "r²SCAN relaxation in VASP, after an impact (155 atoms): 2,693 s on 32 vCPUs (AMD EPYC).", "single points in VASP (r²SCAN, r²SCAN+rVV10, PBEsol, RPBE), 2 runs (155 to 156 atoms): 874 to 1,386 s each on 32 vCPUs (AMD EPYC).", "single points of a free atom or molecule in VASP, in several spin states (r²SCAN, r²SCAN+rVV10, PBEsol, RPBE) (1 atoms): 68 s on 16 vCPUs (AMD EPYC).", "r²SCAN single point in VASP, with Bader's charges by critic2 (155 atoms): 992 s on 32 vCPUs (Intel Xeon)."]}